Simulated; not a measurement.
{"series": "Wet etching by H₃O⁺ (hydrolysis), with 3 further water molecules: Si–OH, with H or GeH₃ on the centre", "what_changes": "the number of GeH₃ groups on the centre", "about": "These values are gathered from the members' own records, and the series may have further members that aren't given here. A pair of members is compared in the methods that have both. The methods disagree on it if two put it in opposite orders, each by more than any stated margin, and it's otherwise too close to tell if one is within that margin. Signs are counted likewise. A percentage is null where the mean size is within the margin. Agreement between methods doesn't show that they're right.", "quantities": [{"quantity": "the free-energy barrier at 25 °C, in kJ/mol, as the largest rise from the separate reactants, their complex or an intermediate", "methods_and_checks": ["Each cluster is a free molecule, whose name gives the bond that breaks after a dash, or as atoms 1 and 2 of its SMILES, and one step's rate isn't a film's etch rate. The functionals' values are def2-TZVPD single points by PySCF 2.15.1, in SMD water unless another continuum is named, on B3LYP-D4's structures, which a learned potential proposed, and with B3LYP-D4's vibrations. Any CCSD(T) is Psi4 1.11's DLPNO, with MP2's correction to the basis limit and ωB97M-V's solvation. The separate reactants are the cluster alone, and the etchant with its waters, each at 1 mol/L but for water, which is pure. Every method's barrier is along the path whose top is the lowest found by ωB97M-V, though it may start from a minimum beside that path, and every method's highest free energy is on that same path, which needn't be the lowest by the other methods. These calculations missed their check against measurements. ωB97M-V's barriers are 13 kJ/mol (17%) off on average for molecules in water, and order 49 of 53 clearly different pairs rightly, but its differences are about as far off as the measured ones are large. Against films' etch rates it's 27 kJ/mol (30%) off for Si, Ge and their compounds, and 44 (54%) too low for metals' oxides. It orders only 24 of 35 clear pairs of films rightly, and wrongly makes nitride faster than silica in dilute HF, and Ge slower than Si in H₂O₂.", "H₃O⁺ has to stay beside the bond, and one of its own few waters attacks, so its barrier is probably higher than in a bath. ", "Water's own path also runs in such a bath, so a barrier above water's doesn't mean that this etchant slows the step."], "members": [{"member": "SiH₃–OH", "note": "Associative.", "PBE0-D3(BJ)": 46.6, "r²SCAN-D4": 47.8, "LC-ωPBE-D3(BJ)": 49.0, "CCSD(T)": 48.4, "ωB97M-V in C-PCM": 41.3}, {"member": "SiH₂(GeH₃)–OH", "note": "Associative.", "PBE0-D3(BJ)": 49.0, "r²SCAN-D4": 50.0, "LC-ωPBE-D3(BJ)": 50.1, "CCSD(T)": 52.6, "ωB97M-V in C-PCM": 46.8}, {"member": "SiH(GeH₃)₂–OH", "note": "Associative. Its record lists a doubt.", "PBE0-D3(BJ)": 55.8, "r²SCAN-D4": 55.7, "LC-ωPBE-D3(BJ)": 54.5, "ωB97M-V in C-PCM": 52.6}, {"member": "Si(GeH₃)₃–OH", "note": "Associative.", "PBE0-D3(BJ)": 67.4, "r²SCAN-D4": 71.3, "LC-ωPBE-D3(BJ)": 62.2, "ωB97M-V in C-PCM": 73.1}]}, {"quantity": "the path's highest free energy above the separate reactants at 25 °C, in kJ/mol", "methods_and_checks": ["Each cluster is a free molecule, whose name gives the bond that breaks after a dash, or as atoms 1 and 2 of its SMILES, and one step's rate isn't a film's etch rate. The functionals' values are def2-TZVPD single points by PySCF 2.15.1, in SMD water unless another continuum is named, on B3LYP-D4's structures, which a learned potential proposed, and with B3LYP-D4's vibrations. Any CCSD(T) is Psi4 1.11's DLPNO, with MP2's correction to the basis limit and ωB97M-V's solvation. The separate reactants are the cluster alone, and the etchant with its waters, each at 1 mol/L but for water, which is pure. Every method's barrier is along the path whose top is the lowest found by ωB97M-V, though it may start from a minimum beside that path, and every method's highest free energy is on that same path, which needn't be the lowest by the other methods. These calculations missed their check against measurements. ωB97M-V's barriers are 13 kJ/mol (17%) off on average for molecules in water, and order 49 of 53 clearly different pairs rightly, but its differences are about as far off as the measured ones are large. Against films' etch rates it's 27 kJ/mol (30%) off for Si, Ge and their compounds, and 44 (54%) too low for metals' oxides. It orders only 24 of 35 clear pairs of films rightly, and wrongly makes nitride faster than silica in dilute HF, and Ge slower than Si in H₂O₂.", "H₃O⁺ has to stay beside the bond, and one of its own few waters attacks, so its barrier is probably higher than in a bath. ", "Water's own path also runs in such a bath, so a barrier above water's doesn't mean that this etchant slows the step."], "members": [{"member": "SiH₃–OH", "PBE0-D3(BJ)": 46.6, "r²SCAN-D4": 47.8, "LC-ωPBE-D3(BJ)": 49.0, "CCSD(T)": 48.4, "ωB97M-V in C-PCM": 41.3}, {"member": "SiH₂(GeH₃)–OH", "PBE0-D3(BJ)": 49.0, "r²SCAN-D4": 50.0, "LC-ωPBE-D3(BJ)": 50.1, "CCSD(T)": 52.6, "ωB97M-V in C-PCM": 46.8}, {"member": "SiH(GeH₃)₂–OH", "PBE0-D3(BJ)": 55.8, "r²SCAN-D4": 55.7, "LC-ωPBE-D3(BJ)": 54.5, "ωB97M-V in C-PCM": 52.6}, {"member": "Si(GeH₃)₃–OH", "PBE0-D3(BJ)": 67.4, "r²SCAN-D4": 71.3, "LC-ωPBE-D3(BJ)": 62.2, "ωB97M-V in C-PCM": 73.1}]}]}